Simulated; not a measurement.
{"formula": "Fr2In4O7", "space_group": "P-31m", "property": "effective masses", "method": {"name": "r²SCAN without spin–orbit coupling or phonons, as the bare bands' conductivity masses, averaged over each edge's carriers at 300 K", "program": "The DFT code and BoltzTraP2 26.3.1", "known_error": "In our tests against HSE06 with spin–orbit coupling, r²SCAN's mean masses were 8% off for the electrons of 12 semiconductors and 13% off for the holes of nine, which were mostly too light."}, "notes": ["A carrier's mass is the harmonic mean over directions.", "The distance to the next band is the least at one k-point, among the states within 0.1 eV of the edge.", "Spin–orbit coupling on its heavy atoms can change the masses markedly.", "The remaining notes are on the crystal's structure and ground state.", "Nearly all the compounds of Fr from which the hull is built are copies of like elements' compounds, so a missing competing phase is likelier than usual.", "The gap of an oxide of Zn, Cd, In or tetravalent Sn in r²SCAN is often half the real one."], "values": {"electron_mass_mₑ": 0.23, "electron_masses_by_direction_mₑ": {"in the ab plane": 0.24, "along c": 0.22}, "electron_density_of_states_mass_mₑ": 0.22, "effective_density_of_conduction_states_at_300_K_per_cm3": 2.6e+18, "conduction_bottom_at": "Γ", "distance_to_the_next_conduction_band_eV": 3.27, "hole_mass_mₑ": 1.6, "hole_masses_by_direction_mₑ": {"in the ab plane": 3.9, "along c": 0.76}, "hole_density_of_states_mass_mₑ": 5.7, "effective_density_of_valence_states_at_300_K_per_cm3": 3.5e+20, "valence_top_at": "Γ", "distance_to_the_next_valence_band_eV": 0.03}, "structure": {"cell": {"a": 5.785, "c": 7.503}, "sites": [["Fr", "2c", "1/3", "2/3", 0], ["In", "2d", "1/3", "2/3", 0.5], ["In", "2e", 0, 0, 0.2774], ["O", "1a", 0, 0, 0], ["O", "6k", 0.3504, 0, 0.3445]], "relaxed_in": "r²SCAN", "starting_structure": "a guess, made by putting other elements into another crystal's structure, with its cell estimated from like compounds, by learned potentials and a fit to DFT's volumes"}, "ground_state": {"method": "r²SCAN", "program": "dft", "energy_above_hull_meV_per_atom": 48, "magnetic_order": "none"}, "run_times": {"this_property": ["r²SCAN single point with band energies, 2 runs (13 atoms, 48 k-points): 12 s (bands at 20 k-points) and 23 s (bands at 40 k-points) on 4 vCPUs (Intel Xeon).", "r²SCAN single point with band energies, 4 runs (13 atoms, 48 k-points): from 23 s to 47 s (both of those: bands at 320 k-points) on 16 vCPUs (Intel Xeon), summing to 2.0 min.", "BoltzTraP2, band interpolation and Boltzmann transport (13 atoms, 10 bands, 514 irreducible k-points): 41 s on 4 vCPUs (AMD EPYC).", "Together these used 37 vCPU-minutes."]}}